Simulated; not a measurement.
{"what": "One Ar atom of 25 eV hits bare monoclinic HfO₂(-111), at 30° from the normal, as an ion from a plasma would", "aimed_at": "point 2 of an evenly scattered sequence, travelling at 36° from the x axis", "series": "Other records change one of the energy, the projectile, the angle, the aim and the surface.", "method": "Born–Oppenheimer dynamics on r²SCAN forces from plane-wave PAW DFT in VASP, at a cutoff of 400 eV, with the PAW files O_GW_new, Hf_sv_GW and Ar_GW, the Γ point, Gaussian smearing of 0.08 eV and no dipole correction. Our script moved the atoms by velocity Verlet, with a varying time step. The slab was relaxed in r²SCAN, to forces of 0.03 eV/Å, and starts at rest, with no thermal or zero-point motion. The Ar arrives as a neutral atom with 25 eV far from the surface, and stands for an ion that has been neutralised on its way in. The atoms at the slab's back are on weak springs, with friction and a mass of at least 16 daltons, so that they take up the shock as a deep solid would. Atoms over 4.6 Å to the side of the first contact have a weaker friction, which takes up what would have spread sideways, unless the projectile has touched them or they're off their sites. Spin-polarised states are tried as atoms come loose. They're also tried every 70 steps while a bond is broken. From 215 fs on, up to 32 more trials come every four steps while a recoil of B, C, N, O, S, Se, Mo or W that has been torn from its bonds has no moment, or has come back with a high spin (when a lower one is tried), and up to 20 of them every ten steps while a bond is broken and there's no spin. A torn recoil counts as loose. If a trial's state is lower, and the atom or group that gains the moment is loose, that gets the difference back as motion, having been pulled back by too high a state. Otherwise the difference is lost. Whatever comes clear of the slab is taken out of the cell, and its energy is corrected for the rest of its way by calculating it and the slab apart. The run ends 60 fs after the last atom had 1 eV or was on its way out, or at a limit of time or steps. It goes on for up to 510 fs after the hardest collision while a halogen, or a projectile heavier than He, is driven in and most of the energy is potential, since it may then rebound. If a bond has changed, an atom other than H is over 2 Å from its place, or the slab has gained or lost an atom, it's then relaxed with its back held, which is a sudden quench.", "surface": "The slab was cut from the bulk crystal, with 3 trilayers, of which the lowest is held. Its back is bare and relaxed. For this impact it was thickened by 3.2 Å of its crystal. The cell is Hf₄₈O₉₆, over 131 Å², and 12.0 Å thick. Here only 27 atoms count as its back, and the rest are free.", "known_errors": "This is one trajectory, and no yield or mean. The first collision changes smoothly with the aim and the energy, but what leaves and what damage stays can change wholly with a shift of a few tenths of an Å, as a real surface's vibrations would bring. The surface is undamaged, where one under a plasma is soon disordered. The electrons stay in their ground state, so an ion's neutralisation energy and any heating of the electrons are left out. Along the part of its path that lies no more than 1 Å outside the slab, Lindhard and Scharff's formula puts the projectile's loss to them at 1.4 eV (6% of its energy), which is only a rough guide for so slow an atom, and ignores the slab's gap, which should lessen it. The usual cells' sizes and frictions were tested with the learned potential NEP89 and a ZBL repulsion, on 780 impacts of Ar at 25 to 75 eV on 13 surfaces, against cells of about 800 to 1,500 atoms, which for the amorphous ones were wider but no deeper. The projectile's fate was the same in 97%, and the energy that it kept differed by a mean 0.4% of the impact's. Where either cell lost an atom off its top, both lost as many in about 70%. The counts of broken bonds differed by 28% of their mean. This sort of impact hasn't been checked against measurements.", "depths": "Depths count down from the host's top, which is the highest atom of its own elements in the slab at rest, outside any loose molecule, and are negative above that. Bonds are judged by distance.", "first_atoms_near_the_line_of_flight_in_r²SCAN": [{"atom": "O", "depth_Å": 0.96, "off_the_line_by_Å": 1.97, "bonded_to": "3 Hf", "its_shortest_bond_Å": 2.05, "Bader_charge_e": -1.31}, {"atom": "Hf", "depth_Å": 1.48, "off_the_line_by_Å": 0.48, "bonded_to": "6 O", "its_shortest_bond_Å": 2.05, "Bader_charge_e": 2.61}, {"atom": "O", "depth_Å": 0.56, "off_the_line_by_Å": 1.75, "bonded_to": "3 Hf", "its_shortest_bond_Å": 2.11, "Bader_charge_e": -1.35}, {"atom": "O", "depth_Å": 2.18, "off_the_line_by_Å": 1.02, "bonded_to": "4 Hf", "its_shortest_bond_Å": 2.11, "Bader_charge_e": -1.36}], "outcome_in_r²SCAN": "The Ar is reflected, and keeps 13.33 eV (53.3% of its energy). Nothing else leaves within 251 fs. No bond is left broken or new.", "the_trajectory_in_r²SCAN": {"fs": 251, "steps": 120, "the_projectile's_greatest_depth_Å": -0.08, "its_closest_approaches_Å": {"Hf": 1.62, "O": 2.1}, "what_came_clear": [{"what": "Ar", "through": "the top", "clear_after_fs": 92, "kinetic_energy_far_away_eV": 13.33, "degrees_from_the_normal": 27, "turned_by_degrees": 123, "cost_of_the_rest_of_its_way_when_taken_out_eV": 0.01}], "greatest_kinetic_energy_of_one_of_the_slab's_atoms_eV": {"O": {"in_the_trajectory": 0.96, "from_a_head-on_collision_of_two_free_atoms": 20.42}, "Hf": {"in_the_trajectory": 7.94, "from_a_head-on_collision_of_two_free_atoms": 14.94}}, "where_the_energy_is_at_the_end_eV": {"the_motion_of_all_that_left": 13.33, "the_motion_of_all_that_stayed": 5.2, "potential_energy": 5.02, "taken_up_by_friction": 1.81, "lost_by_the_total's_error": -0.36}, "some_steps": {"columns": ["fs", "the projectile's depth, Å", "its kinetic energy, eV", "its nearest atom, Å", "the slab's kinetic energy, eV", "the potential energy, eV"], "rows": [[1.2, -3.2, 25.02, "O 3.67", 0.0, -0.02], [7.1, -2.64, 25.03, "O 3.31", 0.0, -0.02], [13.0, -2.08, 24.99, "O 3.05", 0.0, 0.02], [18.9, -1.52, 24.78, "O 2.67", 0.0, 0.23], [24.9, -0.96, 23.98, "O 2.32", 0.05, 0.99], [30.9, -0.44, 19.84, "Hf 1.98", 0.34, 4.79], [37.4, -0.08, 4.97, "Hf 1.62", 2.68, 17.48], [41.6, -0.15, 6.65, "Hf 1.75", 7.02, 11.31], [59.2, -1.31, 13.35, "O 3.01", 7.37, 4.37], [67.3, -1.89, 13.39, "O 3.57", 5.66, 6.04], [75.4, -2.48, 13.36, "Hf 4.02", 4.67, 7.03], [91.6, -3.64, 13.34, "O 4.72", 4.06, 7.63], [134.3, null, null, null, 3.97, 7.55], [218.3, null, null, null, 5.37, 5.33]]}}, "the_hardest_collision": {"about": "The step with the greatest force on the projectile, before anything had left. Its potential energy counts from the slab at rest and the projectile far away, and is a single point in each method on r²SCAN's structures.", "fs": 37.4, "depth_Å": -0.08, "nearest_atom": "Hf", "distance_Å": 1.62, "r²SCAN_force_eV_per_Å": 62.8, "the_projectile's_kinetic_energy_eV": 4.97, "potential_energy_eV": {"r²SCAN": 17.48, "r²SCAN+rVV10": 17.27, "PBEsol": 16.78, "RPBE": 18.28}, "the_methods'_spread": "1.50 eV, which is 6% of the impact's energy"}, "starting_structure": {"about": "36 atoms at and beneath the first contact, relaxed in r²SCAN. All places are in Cartesian Å, with x and y from the aim, and z from the host's top. The line of flight crosses x = y = 0 at z = 2.00.", "cell": [[11.87, 0.0, 0.0], [-4.945, 11.033, 0.0], [0.0, 0.0, 26.0]], "r²SCAN_gap_on_these_k-points_eV": 4.42, "atoms": ["O -0.51 -2.20 0.00", "O 0.15 5.15 0.00", "O -3.18 0.56 -0.44", "O 2.43 -3.12 -0.44", "O 3.09 4.24 -0.44", "O 3.02 0.48 -0.56", "O -3.25 -3.20 -0.56", "O -2.59 4.16 -0.56", "Hf -2.03 -1.33 -0.90", "Hf 4.23 2.35 -0.90", "O -0.75 0.35 -0.96", "O 0.04 2.67 -1.17", "O -0.62 -4.68 -1.17", "Hf -1.98 2.09 -1.18", "Hf 3.62 -1.58 -1.18", "Hf -5.03 0.66 -1.43", "Hf 0.58 -3.01 -1.43", "Hf 1.24 4.34 -1.43", "Hf 1.16 0.88 -1.48", "O 1.58 -1.12 -1.97", "O -4.02 2.55 -1.97", "O 2.39 2.46 -2.18", "O -3.88 -1.22 -2.18", "O -1.11 -2.08 -2.50", "O -1.93 1.74 -3.14", "O 3.68 -1.94 -3.14", "O 0.78 0.81 -3.54", "O 0.91 -2.97 -3.76", "Hf 1.93 -1.05 -4.08", "O 3.20 0.56 -4.22", "Hf 2.08 2.40 -4.30", "Hf -1.12 -2.53 -4.49", "O -2.25 -0.71 -4.62", "Hf -0.98 0.87 -4.77", "O 0.01 2.82 -5.07", "O 0.17 -0.96 -5.28"]}, "run_times": ["r²SCAN relaxation in VASP (144 atoms): 2,528 s on 32 vCPUs (Intel Xeon).", "single points of a free atom or molecule in VASP, in several spin states (r²SCAN) (1 atoms): 32 s on 16 vCPUs (AMD EPYC).", "a leg of a r²SCAN trajectory in VASP, 3 runs (145 atoms): 1,501 to 7,594 s each on 32 vCPUs (AMD EPYC, Intel Xeon).", "single points in VASP (r²SCAN, r²SCAN+rVV10, PBEsol, RPBE), 2 runs (144 to 145 atoms): 507 to 798 s each on 32 vCPUs (Intel Xeon).", "single points of a free atom or molecule in VASP, in several spin states (r²SCAN, r²SCAN+rVV10, PBEsol, RPBE) (1 atoms): 54 s on 16 vCPUs (AMD EPYC).", "r²SCAN relaxation in VASP, after an impact (144 atoms): 2,186 s on 32 vCPUs (AMD EPYC).", "r²SCAN single point in VASP, with Bader's charges by critic2 (144 atoms): 340 s on 32 vCPUs (Intel Xeon)."]}